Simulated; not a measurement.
{"material": "C2/m NbAs₂(001) on Ia-3 La₂O₃(110)", "family": "metals on semiconductors and insulators", "design": {"substrate": "La2O3 Ia-3", "film": "NbAs2", "fit": 1}, "method": "One abrupt interface between two stoichiometric slabs in vacuum, at 0 K, with the film strained to the substrate. Indices are on the axes of each space group's standard setting. Each crystal was relaxed beforehand in r²SCAN+rVV10 in VASP. The learned potential PET-MAD ranked its faces and endings, and with D3 chose the arrangement, and but for magnetic metals and some other magnets set the film's thinning and inner displacements and each slab's far face, which DFT holds as they are. r²SCAN+rVV10 in our DFT code (PAW, 480 eV, dipole correction) relaxed up to 6 Å on each side of the interface, and the same atoms of each slab alone, for up to three pairs of endings. The values are those of the pair with the highest work of separation less the cost of its two cuts, which is the potential's less what the bare slabs gain in DFT. Band edges are those of the unstrained bulk crystals in HSE06, plus any spin–orbit shift from r²SCAN in VASP, lined up by the atoms' potentials in each slab's middle, and followed to the interface along any field there.", "check_against_measurements": {"summary": "The barriers were compared with published measurements on 249 pairs, whatever face was measured and with a pair's two barriers related by its measured gap, and were 0.45 eV off for electrons and 0.53 for holes (root mean square), with the largest misses on wide gaps. Their differences between two substrates under one metal beat predicting none, though for electrons only narrowly without the gaps of over 5 eV, but those between two metals on one substrate didn't: they were 0.44 eV off against 0.38, though 70% of those measured at 0.2 eV or more had the right sign. The works were compared with those of 62 pairs, mostly from liquid drops on ceramics or glass and then raised by 28% (the median by which the solid metals' calculated surface energies exceed their liquids' measured surface tensions), and were 0.76 J/m² too high on average, most of all on nitrides, SiC and diamond, and their differences were worse than predicting none (1.04 against 0.54 J/m²). The dipole is unchecked. Where two metals' barriers were calculated to differ by 0.65 eV or more, the measured difference was typically a third of that, so a ranking of metals is the calculation's, and may not hold in real contacts. The 25 electron barriers that were calculated at 0.6 eV or less, with 1.5 eV or more for holes, were 0.5 eV too low on average. About a fifth of the library was added after this comparison: most of its magnets, ordered alloys and semimetals, every crystal of over 24 atoms, and those with Pr, Nd or a noble gas. Eleven electron barriers with those metals, seven of them Cr's, were then 0.77 eV off, or 0.43 without Cr on BN, which was 2.2 eV too low. Three more were stopped unfinished.", "properties": {"electron barrier": {"bar": "missed, with an error in a change of substrate of 0.63 eV, against a bar of 0.40 and 1.31 for predicting no change", "least_change_taken_as_resolved": "0.65 eV"}, "hole barrier": {"bar": "missed, with an error in a change of substrate of 0.80 eV, against a bar of 0.40 and 1.71 for predicting no change", "least_change_taken_as_resolved": "0.8 eV"}}, "failed": {"a barrier's change between two metals on one substrate": "an error of 0.44 eV, against a bar of 0.40 and 0.38 for predicting no change", "work of separation": "an error in a change of 1.04 J/m², against a bar of 0.45 and 0.54 for predicting no change"}}, "known_limit": "Against measurements of liquid metals on crystals with a gap, this method's works of separation did worse than predicting no change. They are those of ideal, clean faces, and can be many times the measured ones, above all on diamond, SiC and nitrides.", "warnings": ["Only those faces of La₂O₃ that have small cells were tried, so it may have one of lower energy.", "Nothing tests how far the two crystals would react in time, or whether this interface could be grown. Other faces, endings or oxygen contents can give very different values."], "caution": "Some of these results are doubtful; see the notes after them.", "substrate": {"formula": "La2O3", "space_group": "Ia-3", "lattice_lengths_A": [11.335, 11.335, 11.335], "face": "(110)", "cells_in_the_ending": 1, "outer_planes_before_relaxing": "La₃O₄, LaO₂ at 0.4 Å, LaO₃ at 2.0 Å, La₃O₃ at 2.4 Å", "on_the_relaxed_bare_face": "each element's outermost atom lies at a depth of 0.0 Å for La and 0.0 Å for O", "hse06_gap_eV": 4.91, "r2scan_rvv10_gap_without_spin_orbit_coupling_eV": 3.78, "spin_orbit_coupling_included": true, "bare_ionisation_energy_eV": 5.04, "bare_electron_affinity_eV": 0.13}, "film": {"formula": "NbAs2", "space_group": "C2/m", "lattice_lengths_A": [9.362, 3.405, 7.82], "face": "(001)", "cells_in_the_ending": 1, "outer_planes_before_relaxing": "Nb, As at 0.6 Å, As at 2.1 Å, Nb at 2.7 Å", "on_the_relaxed_bare_face": "each element's outermost atom lies at a depth of 0.0 Å for As and 0.4 Å for Nb", "note": "The lattice lengths are the unstrained crystal's, and the bare levels the strained film's.", "bare_work_function_eV": 4.12}, "fit": "6 cells of NbAs₂(001) on 1 of La₂O₃(110), with [110] along [1-1-1], in 90.8 Å² and 172 atoms; the film is strained by −1.1% and −3.9% in the plane and +1.6% along its normal", "values": {"electron_barrier_eV": 1.46, "hole_barrier_eV": 3.45, "work_of_separation_J_per_m2": 1.61, "shortest_distance_across_A": 1.95, "interface_dipole_eV": 2.53}, "standard_errors": {}, "definitions": {"electron_barrier_eV": "The substrate's conduction edge less the Fermi level.", "hole_barrier_eV": "The Fermi level less the substrate's valence edge.", "work_of_separation_J_per_m2": "The energy to part the interface into two relaxed slabs, with the film still strained.", "shortest_distance_across_A": "The shortest distance between an atom of the substrate and one of the film.", "interface_dipole_eV": "How far joining raises the film's levels against the substrate's, from where a common vacuum level puts them."}, "search": ["the learned potential PET-MAD, with D3's dispersion, relaxed 120 placings of 6 pairs of endings, and has a work of separation of 1.66 J/m² for this one", "La₂O₃ ends, before relaxing and in one cell of its face, in La₃O₄, LaO₂ at 0.4 Å, LaO₃ at 2.0 Å, La₃O₃ at 2.4 Å", "NbAs₂ ends, before relaxing and in one cell of its face, in Nb, As at 0.6 Å, As at 2.1 Å, Nb at 2.7 Å"], "other_endings": ["in the same DFT with La₂O₃ ending in LaO₃, La₃O₃ at 0.4 Å, La₃O₄ at 2.2 Å, LaO₂ at 2.5 Å, which ranks 0.23 J/m² behind: electron barrier 0.85 eV, hole barrier 4.06 eV, dipole +3.02 eV and work of separation 1.38 J/m², with a bare ionisation energy of 5.17 eV for La₂O₃ and Nb–O nearest across (its joined cell's furthest atom, of As, moved 1.56 Å; less sure, for a rearranged joined cell, a rearranged bare slab and the start of a reaction or of mixing)", "in the same DFT with NbAs₂ ending in As, Nb at 1.9 Å, As at 2.5 Å, which ranks 0.69 J/m² behind: electron barrier 2.51 eV, hole barrier 2.40 eV, dipole +2.42 eV and work of separation 0.90 J/m², with a bare work function of 5.07 eV for NbAs₂ and As–O nearest across (its joined cell's furthest atom, of As, moved 1.05 Å; less sure, for the start of a reaction or of mixing)"], "bonding": "shortest distance across 1.95 Å (Nb–O, the film's atom first); contacts within 1.17 times their covalent radii and 0.7 Å of both atoms' shortest: Nb–O 4.4 per nm² at 1.95–2.11 Å, As–La 11.0 per nm² at 3.13–3.76 Å, Nb–La 2.2 per nm² at 3.30–3.72 Å", "structure": {"cell_A": [[9.816, 0.0, 0.0], [-3.272, 9.255, 0.0], [0.0, 0.0, 46.08]], "symbols": "O La O O La La O O La O La O O O La La O O O La O La O O La La O O La O La O O O La La O O O La O La O O La La O O La O La O O O La La O O O La O La O O La La O O La O La O O O La La O O O La O La O O La La O O La O La O O O La La O O O La As As Nb As As Nb As As Nb As As Nb As As Nb As As Nb As As Nb As As Nb As As Nb As As Nb As As Nb As As Nb As As Nb As As Nb As As Nb As As Nb As As Nb As As Nb As As Nb As As Nb As As Nb As As Nb As As Nb As As Nb", "substrate_atoms": 100, "positions_from_the_learned_potential_A": [[0.89, 4.56, 6.8], [4.71, 0.27, 6.86], [4.1, 2.51, 6.87], [7.11, 6.4, 7.0], [1.66, 2.4, 7.09], [4.95, 6.99, 7.06], [2.65, 7.5, 7.08], [-0.66, 2.12, 7.34], [-1.37, 4.48, 7.25], [2.57, 0.05, 7.41], [1.82, 5.77, 8.58], [5.63, 8.33, 8.74], [5.63, 0.94, 8.83], [4.32, 5.66, 8.78], [4.75, 3.27, 8.96], [-1.8, 7.83, 8.87], [7.13, 3.61, 9.06], [2.26, 3.37, 9.11], [-0.55, 5.78, 9.06], [8.03, 1.32, 9.17], [-0.79, 9.17, 10.66], [4.72, 7.08, 10.75], [2.24, 6.9, 10.72], [-0.53, 2.46, 10.88], [-1.62, 4.64, 10.96], [4.9, 0.01, 10.96], [7.09, 6.81, 11.01], [4.31, 2.36, 11.17], [1.83, 2.19, 11.17], [7.34, 0.05, 11.25], [-1.45, 7.97, 12.71], [7.1, 3.46, 12.78], [4.31, 5.95, 12.8], [-0.55, 5.64, 12.87], [1.82, 6.05, 12.94], [8.37, 1.42, 12.94], [2.23, 3.67, 13.01], [0.9, 8.36, 13.08], [0.9, 0.9, 13.1], [4.72, 3.6, 13.17], [4.17, 9.25, 14.64], [7.99, 4.76, 14.71], [-2.49, 7.17, 14.73], [4.06, 2.02, 14.85], [4.91, 6.94, 14.94], [1.64, 2.31, 14.94], [-0.78, 2.61, 15.03], [2.49, 6.72, 15.15], [1.82, 9.12, 15.17], [5.65, 4.64, 15.24], [8.37, 1.02, 16.72], [2.38, 3.73, 16.79], [-0.9, 5.52, 16.8], [1.04, 0.95, 16.88], [-1.82, 7.83, 16.95], [4.72, 3.21, 16.95], [0.55, 8.24, 17.01], [5.5, 7.94, 17.09], [5.99, 1.17, 17.1], [1.45, 5.92, 17.18], [5.76, 4.56, 18.65], [1.45, 2.45, 18.72], [8.77, 2.27, 18.74], [2.72, 7.07, 18.86], [4.91, 0.0, 18.95], [-1.64, 4.63, 18.95], [3.82, 2.18, 19.04], [-2.23, 6.98, 19.16], [5.09, 6.81, 19.18], [0.78, 4.7, 19.25], [5.12, 3.35, 20.71], [0.57, 8.06, 20.77], [0.99, 1.39, 20.87], [6.01, 1.05, 20.78], [8.33, 1.47, 21.04], [1.84, 6.03, 20.91], [5.55, 8.31, 20.99], [7.49, 3.78, 21.22], [4.21, 5.53, 21.09], [-1.8, 8.27, 21.1], [0.92, 4.72, 22.78], [4.77, 0.12, 22.65], [3.9, 2.68, 22.67], [-2.32, 6.63, 22.85], [1.58, 2.32, 22.98], [5.05, 6.96, 22.89], [2.67, 7.29, 22.9], [-0.75, 2.26, 23.31], [-1.4, 4.52, 23.41], [2.38, 0.05, 23.15], [2.04, 5.84, 24.59], [5.9, 8.65, 24.19], [6.19, 1.48, 23.84], [4.74, 5.73, 25.14], [4.74, 3.1, 24.77], [-1.77, 7.97, 24.77], [7.05, 3.56, 25.38], [2.24, 3.48, 25.23], [-0.24, 6.03, 25.24], [8.01, 1.12, 25.08], [6.19, 8.53, 39.28], [0.74, 1.4, 38.78], [-2.75, 8.84, 36.77], [3.01, 0.46, 36.19], [0.5, 1.31, 34.68], [5.7, 8.36, 34.07], [2.73, 0.37, 32.16], [-2.8, 8.84, 31.77], [8.96, 0.8, 29.79], [1.64, 1.71, 29.33], [6.61, 8.66, 27.56], [2.72, 0.2, 27.46], [1.28, 8.53, 39.28], [5.65, 1.4, 38.78], [2.16, 8.84, 36.77], [7.91, 0.46, 36.19], [5.4, 1.31, 34.68], [0.79, 8.36, 34.07], [7.64, 0.37, 32.16], [2.13, 8.8, 31.83], [4.09, 0.82, 29.92], [6.54, 1.75, 29.48], [1.32, 8.77, 25.79], [2.71, 9.12, 27.9], [8.37, 2.36, 39.28], [-0.35, 4.48, 38.78], [-0.56, 2.67, 36.77], [1.91, 3.55, 36.19], [-0.59, 4.4, 34.68], [7.88, 2.19, 34.07], [1.64, 3.45, 32.16], [-0.61, 2.64, 31.76], [7.86, 3.94, 29.88], [0.5, 4.78, 29.21], [-0.75, 2.58, 27.81], [1.7, 3.34, 27.13], [3.47, 2.36, 39.28], [4.56, 4.48, 38.78], [4.34, 2.67, 36.77], [6.82, 3.55, 36.19], [4.31, 4.4, 34.68], [2.97, 2.19, 34.07], [6.55, 3.45, 32.16], [4.29, 2.68, 31.8], [2.95, 3.93, 29.85], [5.4, 4.83, 29.25], [4.14, 2.48, 27.79], [6.63, 3.44, 27.31], [7.28, 5.44, 39.28], [-1.44, 7.57, 38.78], [-1.66, 5.76, 36.77], [0.82, 6.63, 36.19], [-1.69, 7.48, 34.68], [6.79, 5.27, 34.07], [0.55, 6.54, 32.16], [-1.72, 5.77, 31.78], [6.75, 7.03, 29.85], [-0.53, 7.82, 29.39], [7.74, 5.73, 27.74], [0.32, 6.59, 27.17], [2.37, 5.44, 39.28], [3.47, 7.57, 38.78], [3.25, 5.76, 36.77], [5.73, 6.63, 36.19], [3.22, 7.48, 34.68], [1.88, 5.27, 34.07], [5.46, 6.54, 32.16], [3.2, 5.74, 31.78], [1.88, 7.01, 29.91], [4.33, 7.79, 29.3], [2.79, 5.72, 27.72], [5.25, 6.33, 26.97]], "relaxed_positions_A": [[0.89, 4.56, 6.8], [4.71, 0.27, 6.86], [4.1, 2.51, 6.87], [7.11, 6.4, 7.0], [1.66, 2.4, 7.09], [4.95, 6.99, 7.06], [2.65, 7.5, 7.08], [-0.66, 2.12, 7.34], [-1.37, 4.48, 7.25], [2.57, 0.05, 7.41], [1.82, 5.77, 8.58], [5.63, 8.33, 8.74], [5.63, 0.94, 8.83], [4.32, 5.66, 8.78], [4.75, 3.27, 8.96], [-1.8, 7.83, 8.87], [7.13, 3.61, 9.06], [2.26, 3.37, 9.11], [-0.55, 5.78, 9.06], [8.03, 1.32, 9.17], [-0.79, 9.17, 10.66], [4.72, 7.08, 10.75], [2.24, 6.9, 10.72], [-0.53, 2.46, 10.88], [-1.62, 4.64, 10.96], [4.9, 0.01, 10.96], [7.09, 6.81, 11.01], [4.31, 2.36, 11.17], [1.83, 2.19, 11.17], [7.34, 0.05, 11.25], [-1.45, 7.97, 12.71], [7.1, 3.46, 12.78], [4.31, 5.95, 12.8], [-0.55, 5.64, 12.87], [1.82, 6.05, 12.94], [8.37, 1.42, 12.94], [2.23, 3.67, 13.01], [0.9, 8.36, 13.08], [0.9, 0.9, 13.1], [4.72, 3.6, 13.17], [4.17, 9.25, 14.64], [7.99, 4.76, 14.71], [-2.49, 7.17, 14.73], [4.06, 2.02, 14.85], [4.91, 6.94, 14.94], [1.64, 2.31, 14.94], [-0.78, 2.61, 15.03], [2.49, 6.72, 15.15], [1.82, 9.12, 15.17], [5.65, 4.64, 15.24], [8.37, 1.02, 16.72], [2.38, 3.73, 16.79], [-0.9, 5.52, 16.8], [1.04, 0.95, 16.88], [-1.82, 7.83, 16.95], [4.72, 3.21, 16.95], [0.55, 8.24, 17.01], [5.5, 7.94, 17.09], [5.99, 1.17, 17.1], [1.45, 5.92, 17.18], [5.76, 4.56, 18.65], [1.45, 2.45, 18.72], [8.77, 2.27, 18.74], [2.72, 7.07, 18.86], [4.91, 0.0, 18.95], [-1.64, 4.63, 18.95], [3.82, 2.18, 19.04], [-2.23, 6.98, 19.16], [5.09, 6.81, 19.18], [0.78, 4.7, 19.25], [5.14, 3.35, 20.72], [0.57, 8.06, 20.77], [1.0, 1.4, 20.88], [6.02, 1.04, 20.76], [8.33, 1.48, 21.09], [1.85, 6.02, 20.92], [5.54, 8.31, 21.0], [7.5, 3.79, 21.22], [4.21, 5.53, 21.09], [-1.8, 8.28, 21.13], [0.94, 4.73, 22.81], [4.79, 0.11, 22.65], [3.93, 2.7, 22.71], [-2.31, 6.63, 22.9], [1.61, 2.33, 23.01], [5.06, 6.97, 22.89], [2.68, 7.28, 22.89], [-0.71, 2.28, 23.34], [-1.37, 4.52, 23.46], [2.4, 0.06, 23.13], [2.04, 5.87, 24.64], [5.91, 8.66, 24.18], [6.25, 1.46, 23.8], [4.72, 5.81, 25.21], [4.78, 2.99, 24.83], [-1.74, 7.98, 24.79], [7.06, 3.54, 25.41], [2.25, 3.49, 25.27], [-0.22, 6.02, 25.32], [8.04, 1.12, 25.11], [6.17, 8.56, 39.36], [0.73, 1.43, 38.86], [-2.76, 8.87, 36.85], [2.99, 0.5, 36.27], [0.48, 1.34, 34.76], [5.68, 8.39, 34.15], [2.71, 0.4, 32.24], [-2.84, 8.87, 31.85], [8.94, 0.82, 29.88], [1.63, 1.72, 29.39], [6.67, 8.7, 27.63], [2.74, 0.23, 27.47], [1.27, 8.56, 39.36], [5.64, 1.43, 38.86], [2.14, 8.87, 36.85], [7.9, 0.5, 36.27], [5.39, 1.34, 34.76], [0.77, 8.39, 34.15], [7.62, 0.4, 32.24], [2.09, 8.81, 31.9], [4.08, 0.88, 30.04], [6.53, 1.79, 29.58], [1.31, 8.77, 25.77], [2.61, 9.23, 27.92], [8.36, 2.39, 39.36], [-0.36, 4.51, 38.86], [-0.58, 2.7, 36.85], [1.9, 3.58, 36.27], [-0.61, 4.43, 34.76], [7.86, 2.22, 34.15], [1.62, 3.48, 32.24], [-0.64, 2.66, 31.84], [7.84, 3.97, 29.94], [0.48, 4.76, 29.18], [-0.77, 2.54, 27.85], [1.74, 3.29, 27.15], [3.45, 2.39, 39.36], [4.54, 4.51, 38.86], [4.33, 2.7, 36.85], [6.81, 3.58, 36.27], [4.3, 4.43, 34.76], [2.96, 2.22, 34.15], [6.53, 3.48, 32.24], [4.26, 2.72, 31.88], [2.91, 3.94, 29.92], [5.38, 4.86, 29.32], [4.18, 2.49, 27.86], [6.62, 3.47, 27.36], [7.27, 5.48, 39.36], [-1.45, 7.6, 38.86], [-1.67, 5.79, 36.85], [0.81, 6.66, 36.27], [-1.7, 7.51, 34.76], [6.77, 5.3, 34.15], [0.53, 6.57, 32.24], [-1.75, 5.79, 31.86], [6.72, 7.05, 29.93], [-0.54, 7.88, 29.47], [7.72, 5.79, 27.82], [0.33, 6.7, 27.24], [2.36, 5.48, 39.36], [3.45, 7.6, 38.86], [3.24, 5.79, 36.85], [5.71, 6.66, 36.27], [3.21, 7.51, 34.76], [1.86, 5.3, 34.15], [5.44, 6.57, 32.24], [3.17, 5.75, 31.86], [1.86, 7.02, 29.97], [4.29, 7.85, 29.28], [2.78, 5.71, 27.79], [5.23, 6.36, 27.01]], "largest_force_eV_per_A": 0.065}, "notes_on_the_results": {"warnings": ["NbAs₂ has few states at its Fermi level, which its faces, strain or doping can therefore move, and it's calculated without spin–orbit coupling.", "The joined cell has rearranged, moving an atom of O in La₂O₃ by 1.3 Å and an atom of As in NbAs₂ by 2.2 Å, and another search could end elsewhere.", "The crystals have begun to react or mix, and the values include that. These atoms have lost at least half of their shortest bonds to their own crystal, and are bonded to the other: 1 As of NbAs₂ (from As to La).", "Alone, the slab of NbAs₂ has rearranged, moving an atom of Nb by 1.2 Å. Its bare levels are that slab's, and the work is measured against it."]}, "run_times": ["structure search with the learned potential PET-MAD and D3 (172 atoms): 659 s on 16 vCPUs (AMD EPYC).", "r²SCAN+rVV10 potentials and edges of a bulk crystal in our DFT code (40 atoms): 14 s on 16 vCPUs (AMD EPYC).", "HSE06 band edges of a bulk crystal in our DFT code (40 atoms): 18 s on 60 vCPUs (AMD EPYC).", "r²SCAN+rVV10 relaxation of a slab in our DFT code, 9 runs (72 to 172 atoms): 82 to 2,305 s each on 16 vCPUs (AMD EPYC, Intel Xeon).", "r²SCAN+rVV10 single point of a slab in our DFT code, 3 runs (172 atoms): 621 to 886 s each on 60 vCPUs (Intel Xeon).", "r²SCAN+rVV10 single point of a slab in our DFT code, 4 runs (72 to 100 atoms): 181 to 388 s each on 16 vCPUs (AMD EPYC, Intel Xeon)."]}